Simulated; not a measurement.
{"formula": "KSb(CO3)2", "space_group": "C2/c", "property": "effective masses", "method": {"name": "r²SCAN without spin–orbit coupling or phonons, as the bare bands' conductivity masses, averaged over each edge's carriers at 300 K", "program": "The DFT code and BoltzTraP2 26.3.1"}, "notes": ["A carrier's mass is the harmonic mean over directions.", "The distance to the next band is the least at one k-point, among the states within 0.1 eV of the edge.", "Spin–orbit coupling on its heavy atoms can change the masses markedly.", "Coordinates of k are in the reciprocal axes of the conventional cell.", "The remaining notes are on the crystal's structure and ground state.", "The gap in r²SCAN is typically 20 to 30% too narrow, by our tests."], "caution": "Some of these results are doubtful; see the notes after them.", "structure": {"cell": {"a": 9.124, "b": 10.011, "c": 7.429, "beta": 117.24}, "sites": [["K", "4e", 0, 0.1402, 0.25], ["Sb", "4e", 0, 0.5736, 0.25], ["C", "8f", 0.2207, 0.3903, 0.2958], ["O", "8f", 0.0742, 0.4073, 0.1324], ["O", "8f", 0.1937, 0.2095, 0.6785], ["O", "8f", 0.2462, 0.0114, 0.5763]], "relaxed_in": "r²SCAN", "starting_structure": "a guess, made by putting other elements into a known structure and scaling its cell"}, "values": {"electron_mass_mₑ": 5.5, "electron_masses_by_direction_mₑ": {"at 4° from c": 2.8, "along b": 10, "at 4° from the normal to the bc plane": 12}, "electron_density_of_states_mass_mₑ": 6.9, "effective_density_of_conduction_states_at_300_K_per_cm3": 4.6e+20, "conduction_bottom_at": "zone-boundary point k = (0, 1, 0)", "distance_to_the_next_conduction_band_eV": 0.22, "hole_mass_mₑ": 3.5, "hole_masses_by_direction_mₑ": {"along a": 2.0, "along b": 3.1, "normal to the ab plane": 26}, "hole_density_of_states_mass_mₑ": 6.3, "effective_density_of_valence_states_at_300_K_per_cm3": 3.9e+20, "valence_top_at": "zone-boundary point k = (0, 1, 0)", "distance_to_the_next_valence_band_eV": 0.0}, "ground_state": {"method": "r²SCAN", "program": "dft", "energy_above_hull_meV_per_atom": 28, "magnetic_order": "none"}, "notes_on_the_results": {"notes": ["HSE06 puts the valence top at zone-boundary point k = (1, 0, −0.5), so the holes' masses may differ from these."], "on_the_method": {"known_error": "We have no test on bands as narrow as its electrons' and holes', whose masses depend strongly on the functional, and whose real carriers often hop as small polarons."}}, "run_times": {"this_property": ["r²SCAN single point with band energies, 5 runs (20 atoms, 36 k-points): from 7 s (bands at 54 k-points) to 21 s (bands at 320 k-points) on 16 vCPUs (Intel Xeon), summing to 82 s.", "BoltzTraP2, band interpolation and Boltzmann transport (20 atoms, 8 bands, 380 irreducible k-points): 4 s on 4 vCPUs (Intel Xeon).", "Together these used 22 vCPU-minutes."]}}